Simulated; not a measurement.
{"series": "Grain boundaries in TiN (rock salt): the misorientation of the (114) twin, on other planes through [1-10]", "what_changes": "the plane's inclination to (114)", "about": "These values are gathered from the members' own records, and the series may have further members that aren't given here. A pair of members is compared in the methods that have both. The methods disagree on it if two put it in opposite orders, each by more than any stated margin, and it's otherwise too close to tell if one is within that margin. Signs are counted likewise. A percentage is null where the mean size is within the margin. Agreement between methods doesn't show that they're right.", "quantities": [{"quantity": "the boundary's energy, in J/m²", "methods_and_checks": [{"for": ["0°, Σ9 (114)[1-10] symmetric tilt boundary", "35.3°, Σ9 (111)/(-1-15)[1-10] asymmetric tilt boundary", "64.8°, Σ9 (771)/(-5-57)[1-10] asymmetric tilt boundary"], "about": "DFT at 0 K in the DFT code, on the lowest form that a search with potentials found, but for any that was set aside. r²SCAN relaxed it, and PBEsol and RPBE are single points, scaled to their own bulk volumes. The boundary has the crystal's own composition. The parted faces keep the boundary's repeat, or a small multiple of it, with no larger reconstruction, and may keep part of the boundary. A larger repeat or a further search may find a weaker cut. Our energies of conducting compounds' boundaries have no lab check, as we found no usable measurement."}, {"for": ["90°, Σ9 (221)[1-10] symmetric tilt boundary"], "about": "DFT at 0 K in the DFT code, on the lowest form that a search with potentials found, but for any that was set aside. r²SCAN relaxed it, and PBEsol and RPBE are single points, scaled to their own bulk volumes. The boundary has the crystal's own composition. The parted faces keep the boundary's repeat, with no larger reconstruction, and may keep part of the boundary. A larger repeat or a further search may find a weaker cut. Our energies of conducting compounds' boundaries have no lab check, as we found no usable measurement."}], "members": [{"member": "0°, Σ9 (114)[1-10] symmetric tilt boundary", "r²SCAN": 2.567, "PBEsol": 2.729, "RPBE": 2.025}, {"member": "35.3°, Σ9 (111)/(-1-15)[1-10] asymmetric tilt boundary", "note": "Few or none of the search's random starts led straight to this form, so a lower one may well exist.", "r²SCAN": 2.459, "PBEsol": 2.542, "RPBE": 2.087}, {"member": "64.8°, Σ9 (771)/(-5-57)[1-10] asymmetric tilt boundary", "note": "Few or none of the search's random starts led straight to this form, so a lower one may well exist.", "r²SCAN": 2.684, "PBEsol": 2.8, "RPBE": 2.174}, {"member": "90°, Σ9 (221)[1-10] symmetric tilt boundary", "r²SCAN": 2.4, "PBEsol": 2.474, "RPBE": 1.982}], "agreement": {"margin": 0.02, "all methods": {"on_each_member's_sign": {"agree": 4, "disagree": 0}, "on_each_pair's_order": {"agree": 5, "disagree": 1}}, "PBEsol against r²SCAN": {"on_each_member's_sign": {"agree": 4, "disagree": 0}, "on_each_pair's_order": {"agree": 6, "disagree": 0}, "mean_difference": 0.109, "mean_absolute_difference_as_percent_of_the_mean_size": 4.3, "mean_absolute_difference_in_changes_between_members_as_percent_of_their_mean_size": 30.9}, "RPBE against r²SCAN": {"on_each_member's_sign": {"agree": 4, "disagree": 0}, "on_each_pair's_order": {"agree": 5, "disagree": 1}, "mean_difference": -0.461, "mean_absolute_difference_as_percent_of_the_mean_size": 18.2, "mean_absolute_difference_in_changes_between_members_as_percent_of_their_mean_size": 62.7}}}, {"quantity": "the work of separation, in J/m²", "methods_and_checks": [{"for": ["0°, Σ9 (114)[1-10] symmetric tilt boundary", "35.3°, Σ9 (111)/(-1-15)[1-10] asymmetric tilt boundary", "64.8°, Σ9 (771)/(-5-57)[1-10] asymmetric tilt boundary"], "about": "DFT at 0 K in the DFT code, on the lowest form that a search with potentials found, but for any that was set aside. r²SCAN relaxed it, and PBEsol and RPBE are single points, scaled to their own bulk volumes. The boundary has the crystal's own composition. The parted faces keep the boundary's repeat, or a small multiple of it, with no larger reconstruction, and may keep part of the boundary. A larger repeat or a further search may find a weaker cut. Our energies of conducting compounds' boundaries have no lab check, as we found no usable measurement."}, {"for": ["90°, Σ9 (221)[1-10] symmetric tilt boundary"], "about": "DFT at 0 K in the DFT code, on the lowest form that a search with potentials found, but for any that was set aside. r²SCAN relaxed it, and PBEsol and RPBE are single points, scaled to their own bulk volumes. The boundary has the crystal's own composition. The parted faces keep the boundary's repeat, with no larger reconstruction, and may keep part of the boundary. A larger repeat or a further search may find a weaker cut. Our energies of conducting compounds' boundaries have no lab check, as we found no usable measurement."}], "members": [{"member": "0°, Σ9 (114)[1-10] symmetric tilt boundary", "r²SCAN": 1.87, "PBEsol": 1.87, "RPBE": 1.32}, {"member": "35.3°, Σ9 (111)/(-1-15)[1-10] asymmetric tilt boundary", "note": "Few or none of the search's random starts led straight to this form, so a lower one may well exist.", "r²SCAN": 2.58, "PBEsol": 2.72, "RPBE": 1.79}, {"member": "64.8°, Σ9 (771)/(-5-57)[1-10] asymmetric tilt boundary", "note": "Few or none of the search's random starts led straight to this form, so a lower one may well exist.", "r²SCAN": 3.27, "PBEsol": 3.46, "RPBE": 2.52}, {"member": "90°, Σ9 (221)[1-10] symmetric tilt boundary", "r²SCAN": 2.82, "PBEsol": 2.95, "RPBE": 1.96}], "agreement": {"margin": 0.04, "all methods": {"on_each_member's_sign": {"agree": 4, "disagree": 0}, "on_each_pair's_order": {"agree": 6, "disagree": 0}}, "PBEsol against r²SCAN": {"on_each_member's_sign": {"agree": 4, "disagree": 0}, "on_each_pair's_order": {"agree": 6, "disagree": 0}, "mean_difference": 0.115, "mean_absolute_difference_as_percent_of_the_mean_size": 4.4, "mean_absolute_difference_in_changes_between_members_as_percent_of_their_mean_size": 13.1}, "RPBE against r²SCAN": {"on_each_member's_sign": {"agree": 4, "disagree": 0}, "on_each_pair's_order": {"agree": 6, "disagree": 0}, "mean_difference": -0.738, "mean_absolute_difference_as_percent_of_the_mean_size": 28.0, "mean_absolute_difference_in_changes_between_members_as_percent_of_their_mean_size": 21.8}}}, {"quantity": "the excess volume, in Å³/Å²", "methods_and_checks": [{"for": ["0°, Σ9 (114)[1-10] symmetric tilt boundary", "35.3°, Σ9 (111)/(-1-15)[1-10] asymmetric tilt boundary", "64.8°, Σ9 (771)/(-5-57)[1-10] asymmetric tilt boundary"], "about": "DFT at 0 K in the DFT code, on the lowest form that a search with potentials found, but for any that was set aside. r²SCAN relaxed it, and PBEsol and RPBE are single points, scaled to their own bulk volumes. The boundary has the crystal's own composition. The parted faces keep the boundary's repeat, or a small multiple of it, with no larger reconstruction, and may keep part of the boundary. A larger repeat or a further search may find a weaker cut. Our energies of conducting compounds' boundaries have no lab check, as we found no usable measurement."}, {"for": ["90°, Σ9 (221)[1-10] symmetric tilt boundary"], "about": "DFT at 0 K in the DFT code, on the lowest form that a search with potentials found, but for any that was set aside. r²SCAN relaxed it, and PBEsol and RPBE are single points, scaled to their own bulk volumes. The boundary has the crystal's own composition. The parted faces keep the boundary's repeat, with no larger reconstruction, and may keep part of the boundary. A larger repeat or a further search may find a weaker cut. Our energies of conducting compounds' boundaries have no lab check, as we found no usable measurement."}], "members": [{"member": "0°, Σ9 (114)[1-10] symmetric tilt boundary", "r²SCAN": 1.12}, {"member": "35.3°, Σ9 (111)/(-1-15)[1-10] asymmetric tilt boundary", "note": "Few or none of the search's random starts led straight to this form, so a lower one may well exist.", "r²SCAN": 0.52}, {"member": "64.8°, Σ9 (771)/(-5-57)[1-10] asymmetric tilt boundary", "note": "Few or none of the search's random starts led straight to this form, so a lower one may well exist.", "r²SCAN": 0.85}, {"member": "90°, Σ9 (221)[1-10] symmetric tilt boundary", "r²SCAN": 0.6}]}]}